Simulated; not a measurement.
{"film": "amorphous In–Ga–Zn oxide (In:Ga:Zn = 2:1:2)", "defect": "one F in place of an O", "series": "F atoms in place of O in amorphous In–Ga–Zn oxide (In:Ga:Zn = 2:1:2), from site to site", "method": "Plane-wave PAW DFT in our DFT code, at the one k-point (¼, ¼, ¼) and at the film's own fixed lattice. r²SCAN found the structures, with the middle of a smooth cutoff at 330 eV in the searches and then at 540 eV. HSE06, DD-PBE0 and HISS are single points at those structures, at 510 eV. DD-PBE0 has 1/ε∞ = 0.265 of exact exchange, by the film's calculated ε∞, and HISS is a double range-separated hybrid. An even number of electrons was relaxed without spin, and then tested for a lower magnetic state in r²SCAN, but not in the hybrids. \"HSE06, relaxed\" is no single point, but has each structure converged again in HSE06. At each charge DFT relaxed starting structures about the site. Where a first round of those gave a form of the wanted sort, with an even number of electrons, a learned potential proposed more. The lowest form of that sort was taken, which needn't be the lowest in the cell. Where hops were searched, it then settled, step by step, into any lower minimum that it reaches with its charge kept, either over less than 0.2 eV or, if that minimum is no hop away, by a way no higher than its lowest hop. The film wasn't annealed about it. At +1 it's the ion F⁻ at the chosen O's site, or within 2.5 Å of it. At −1, r²SCAN searched for a form that traps two further electrons on metals, of which one lies within 4.2 Å of that site or of the ion. Where there is none, or the level (+1/−1) lies over the conduction edge, it's a shallow donor as far as this search shows, and any such trap is at most metastable. Its starts had the ion at or beside its site, so that form and level are for an ion that has had no time to diffuse away. Parting into a neutral vacancy and a distant ion is often lower, and is estimated apart, where both were calculated. That adds the vacancy's formation energy to that of the added ion that is its cell's lowest in r²SCAN, with no interaction or barrier. Charge 0 wasn't searched, since all three traps of one electron that we tested gave it to the band in a larger cell. A hop moves the defect by over 1.5 Å, or changes which anions are bonded to each other. It keeps its charge all the way, and in r²SCAN has a barrier back of at least 0.15 eV. Ways on which the charge leaves for a band weren't aimed at, and don't count. A move of under 2.5 Å counts only if the ion both loses a metal and gains one. Changing places with an O was hardly searched. A hop may only cross the void that it's in, and leaving that can take several times as much, so the lowest doesn't show how mobile it is. Its hops were aimed at places between the film's atoms. Most leave its own site vacant, though an O may move in. Those by way of a second vacancy, which may be far lower, weren't searched. A hop's barrier is r²SCAN's highest saddle over the start, with no zero-point energy or correction for images. Where it has several, those within 0.1 eV of that one were tested too, and some lower ones, as where its prefactor is large. Its rate adds the waiting time over any of them that lengthens the wait by a quarter or more in some method. An untested one may still be the slowest. A rate is along that one way, and counts no time in any minimum but the start. A hop's end may fall further. A single hop may be undone, so these aren't the activation energies of diffusion. Climbing-image nudged elastic bands (NEBs) ran towards the likeliest neighbouring minima. A saddle was sought at each hump, and any that converged was relaxed down both sides, until saddles, or NEBs with no hump, joined the two ends, or a few rounds had run. The lowest hops found are given, with each sort of end in turn. Rates are from harmonic transition-state theory with quantum modes and no thermal expansion, times Skodje and Truhlar's tunnelling factor for a parabolic barrier. A prefactor is one saddle's rate divided by exp(−barrier/kT), so it includes the zero-point energy, which the barrier leaves out. Every method's rate has r²SCAN's prefactor, in which any other mode within 15 cm⁻¹ of zero counts as 15. The modes are the whole cell's, at the lower cutoff. Structures and charges are r²SCAN's. A way that was still unjoined after a few rounds of NEBs was dropped, unless those put it under every joined hop, in which case more were run. In, Ga and Zn count as bonded to O, F or N within 2.65, 2.35 and 2.5 Å, and to Cl within 0.35 more. Two anions are bonded within 2.1 Å, or 2.3 with Cl. A metal's count of O leaves out an added O₂. Its bond to O is broken or made if it passes that length by 0.15 Å on both sides.", "film's_making": "The film is modelled by 7 cubic, periodic and stoichiometric cells of 161 atoms, with no surface and no hydrogen of their own. A learned potential cooled each from a melt, at 10 K/ps from 1,900 to 700 K, at no pressure. 1 more of this film's cells was dropped for beginning to crystallise. r²SCAN relaxed the cells to zero pressure, though a cube keeps a shear stress of about 1 GPa, and aged them: it put a vacancy (neutral, and +2) or a proton at each O, or a hydride beside each metal atom, relaxed, undid that and relaxed again, and kept any form that was over 0.04 eV lower with no O–O or metal–metal bond. A wider search can still find lower ones. A sputtered or ALD film isn't made so, and its structure may differ.", "known_errors": "At 14 sites of seven such defects in two compositions, r²SCAN's search was repeated with about twice the starts and paths. Two, of F and Cl in an O's place, found lower starts and hadn't ended. Of the others' 14 lowest barriers, eight stayed within 0.05 eV, and six fell, by 3 to 23%, so a lower hop is often missed. Converged again in cells four times as large, in r²SCAN at the lower cutoff, 13 barriers moved by 0.06 eV (root mean square; 4% of their mean), and one of them by about 20%. Another, which moves 26 atoms, didn't converge there. At the same structures, 94 r²SCAN barriers, none of them O₂'s, differed in VASP by 0.05 eV (root mean square; 4% of their mean), and the oxide ion's by 9%. Against the RPA at the same structures, 131 barriers of F, Cl, N₂ and the oxide ion differed by 8% in r²SCAN, 4% in HSE06, 5% in DD-PBE0 and 14% in HISS (root mean squares, over their mean of 1.3 eV). These defects' prefactors weren't tested, and nor was the harmonic approximation.", "lab_check": "We know of no measured barrier or rate that is surely this defect's, so these values are unchecked.", "cell": {"atoms": "In28 Ga14 Zn28 O91", "side_Å": 12.76, "film's_density_g/cm³": 6.03}, "site": "cell 5, site 159 (GaZn3), an O that was chosen at random, apart from its cell's others", "charges": [{"charge": "+1", "start": {"it_is": "a fluoride ion", "its_anions": [{"atom": "F", "its_metals_(and_how_many_O_each_has)": "Ga at 1.94 Å (4 O), Zn at 2.24 Å (4 O), Zn at 2.38 Å (3 O), Zn at 2.46 Å (4 O)", "Bader_charge_e": -0.8}]}, "search": "18 relaxations at neighbouring places, 21 NEBs and 19 saddles, some of which may be the same", "hops": [{"hop": "F moves to another place", "its_move_Å": 2.0, "its_metals": {"kept": "Ga", "lost": "Zn3", "gained": "Zn"}, "from_its_site_at_the_start_and_the_end_Å": [0.1, 2.1], "an_O_ends_within_1_Å_of_where_it_was": false, "saddles_on_the_way": 3, "film's_change": {"furthest_move": "F by 2.00 Å", "move_over_0.5_Å": "1 F, 10 O, 3 Zn, 1 In and 1 Ga", "bonds_broken": "3 In–O, 3 Ga–O and 4 Zn–O", "bonds_made": "3 In–O, 2 Ga–O and 5 Zn–O"}, "saddle": {"its_unstable_mode_moves_most": "O", "its_anions": [{"atom": "F", "its_metals_(and_how_many_O_each_has)": "Ga at 1.85 Å (3 O), Zn at 2.25 Å (4 O)", "Bader_charge_e": -0.79}], "moving_O's_metals": "Zn at 1.88 Å (4 O), In at 2.12 Å (6 O), In at 2.54 Å (6 O)", "atoms_within_3.5_Å_of_the_moving_O_xyz": "O 0.00 0.00 0.00; Zn 0.90 -1.60 -0.41; In 0.18 2.03 -0.61; Ga -0.36 0.73 2.28; In -1.40 -0.65 -2.02; O -1.10 2.02 1.19; O -1.63 1.37 -1.70; Zn -2.59 1.17 0.10; O -0.20 -2.82 0.81; O -2.90 -0.75 -0.08; O 2.76 -1.12 -0.71; Zn -2.01 -1.97 1.21; O -0.06 -2.27 -2.08; O -1.43 -0.69 2.65; F 1.46 0.85 2.60; O 2.03 2.32 0.35; Zn 3.04 0.58 0.34", "imaginary_wavenumber_cm⁻¹": 154}, "end": {"it_is": "a fluoride ion", "its_anions": [{"atom": "F", "its_metals_(and_how_many_O_each_has)": "Ga at 1.82 Å (3 O), Zn at 2.42 Å (4 O)", "Bader_charge_e": -0.79}]}, "end_over_the_start_eV": {"r²SCAN": 0.54, "HSE06": 0.59, "DD-PBE0": 0.6, "HISS": 0.64}, "barrier_eV": {"r²SCAN": 0.72, "HSE06": 0.9, "DD-PBE0": 0.92, "HISS": 1.12, "HSE06, relaxed": 0.87}, "barrier's_range_across_methods": {"eV": 0.39, "percent_of_their_mean": 44}, "zero-point_change_eV": -0.07, "rates": {"100 °C": {"prefactor_THz": 91.0, "log10_of_the_rate_per_second": {"r²SCAN": 4.2, "HSE06": 1.8, "DD-PBE0": 1.5, "HISS": -1.1, "HSE06, relaxed": 2.2}, "range_in_decades": 5.3}, "250 °C": {"prefactor_THz": 69.0, "log10_of_the_rate_per_second": {"r²SCAN": 6.9, "HSE06": 5.2, "DD-PBE0": 5.0, "HISS": 3.1, "HSE06, relaxed": 5.4}, "range_in_decades": 3.8}, "400 °C": {"prefactor_THz": 61.0, "log10_of_the_rate_per_second": {"r²SCAN": 8.4, "HSE06": 7.0, "DD-PBE0": 6.9, "HISS": 5.4, "HSE06, relaxed": 7.3}, "range_in_decades": 3.0}}, "notes": ["At the end, relaxing in HSE06 led to another structure, with a move of 1.1 Å, so that has no value.", "Much of the cell rearranges on the way, so its barrier and prefactor may depend strongly on the cell's size."]}], "barriers_of_the_other_hops_that_were_found,_in_r²SCAN_at_the_lower_cutoff_eV": [1.58, 1.71, 1.76, 2.12, 2.7], "notes": ["r²SCAN's search also met a minimum 0.29 eV under the start, with the defect 4.9 Å away and 5 of the atoms moved by over 0.5 Å."]}], "note_on_the_runs": "A run of rough relaxations has up to four, with the time of all and the steps of the longest.", "run_times": ["rough r²SCAN relaxations of a search, in our DFT code, 5 runs (161 atoms): 611 to 1,131 s each on 4 vCPUs (AMD EPYC, AMD EPYC 9755, Intel Xeon).", "rough r²SCAN bands, with their saddles and descents, in our DFT code, 21 runs (161 atoms): 236 to 4,782 s each on 4 vCPUs (AMD EPYC, AMD EPYC 9755, Intel Xeon).", "r²SCAN saddle search and single point, in our DFT code (161 atoms): 301 s on 8 vCPUs (AMD EPYC 9755).", "single points in HSE06, DD-PBE0, HISS, with the search for lower states, in our DFT code, 2 runs (161 atoms): 38 to 47 s each on one H100.", "HSE06 saddle search and single point, in our DFT code (161 atoms): 34 s on one H100.", "r²SCAN relaxation and single point, in our DFT code (161 atoms): 283 s on 8 vCPUs (AMD EPYC 9755).", "HSE06 relaxation and single point, in our DFT code (161 atoms): 24 s on one H100.", "the whole cell's rough r²SCAN force constants, by finite differences, in our DFT code, 2 runs (161 atoms): 184 to 194 s each on one H100."]}